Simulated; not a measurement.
{"series": "The wires of AuAl2 (fluorite) along [100]", "what_changes": "the diameter, and with it the cross-section's shape and any surplus element", "about": "These values are gathered from the members' own records, and the series may have further members that aren't given here. A pair of members is compared in the methods that have both. The methods disagree on it if two put it in opposite orders, each by more than any stated margin, and it's otherwise too close to tell if one is within that margin. Signs are counted likewise. A percentage is null where the mean size is within the margin. Agreement between methods doesn't show that they're right.", "quantities": [{"quantity": "the ballistic conductance per area along [100], in 1/(fΩ m²)"}, {"quantity": "the excess energy over the bulk and any surplus element, for the nominal surface, in J/m²", "methods_and_checks": ["Plane-wave DFT in VASP, for perfect, free-standing cuts through the crystal, relaxed in r²SCAN in their shortest repeat, and scaled to each other method's lattice. PBEsol+SOC has spin–orbit coupling. Sizes are nominal. The ballistic conductance counts the open channels at 300 K, and isn't a resistivity. It hasn't been checked against measurements."], "members": [{"member": "0.48 nm, of Al4Au2", "note": "In r²SCAN the conductance changes by over half within 0.1 eV of the chemical potential, so a small error in the levels would move it much. In r²SCAN two starts ended in different states of the spins. In PBEsol+SOC it has a gap, so only thermal carriers conduct, and their number is very unsure, as these functionals usually underestimate gaps. The work function is then counted from within that gap.", "r²SCAN": 1.47, "PBEsol": 1.48, "RPBE": 1.1}, {"member": "0.59 nm, of Al6Au3", "note": "An atom moved by 1.3 Å from the ideal cut, so this has partly rebuilt itself, and may no longer have the named faces or the crystal's packing. It has moments in r²SCAN, unlike the bulk in these runs. r²SCAN tends to overestimate a metal's moments, so they may be too large or spurious. In r²SCAN two starts ended in different states of the spins, and this is the lowest that we found. PBEsol's state has some spin, which PBEsol+SOC leaves out, so their difference needn't have the size, or even the sign, of spin–orbit coupling's own effect. In PBEsol and RPBE two starts ended in different states of the spins. ", "r²SCAN": 1.42, "PBEsol": 1.44, "RPBE": 1.05}, {"member": "0.83 nm, of Al12Au6", "r²SCAN": 1.51, "PBEsol": 1.52, "RPBE": 1.15}, {"member": "0.96 nm, of Al16Au8", "r²SCAN": 1.5, "PBEsol": 1.51, "RPBE": 1.14}, {"member": "1.17 nm, of Al24Au12", "note": "An atom moved by 0.8 Å from the ideal cut, so this has partly rebuilt itself, and may no longer have the named faces or the crystal's packing.", "r²SCAN": 1.48, "PBEsol": 1.49, "RPBE": 1.11}], "agreement": {"margin": 0.03, "all methods": {"on_each_member's_sign": {"agree": 5, "disagree": 0}, "on_each_pair's_order": {"agree": 5, "disagree": 0, "too_close_to_tell": 5}}, "PBEsol against r²SCAN": {"on_each_member's_sign": {"agree": 5, "disagree": 0}, "on_each_pair's_order": {"agree": 5, "disagree": 0, "too_close_to_tell": 5}, "mean_difference": 0.012, "mean_absolute_difference_as_percent_of_the_mean_size": 0.8, "mean_absolute_difference_in_changes_between_members_as_percent_of_their_mean_size": 9.5}, "RPBE against r²SCAN": {"on_each_member's_sign": {"agree": 5, "disagree": 0}, "on_each_pair's_order": {"agree": 5, "disagree": 0, "too_close_to_tell": 5}, "mean_difference": -0.366, "mean_absolute_difference_as_percent_of_the_mean_size": 24.8, "mean_absolute_difference_in_changes_between_members_as_percent_of_their_mean_size": 14.3}}}]}